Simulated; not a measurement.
{"formula": "Mg2UO2(PO4)2", "space_group": "C2/m", "property": "orbital make-up of the electronic states", "method": {"name": "r²SCAN, with Löwdin's projections of the states", "program": "our DFT code", "known_error": "In our tests on 61 crystals, our DFT code and VASP agreed within 0.05 eV on a centre and 1 point on a share nine times in ten, but another choice of orbitals often changes a share by 10 to 60% of itself, and typically moves a centre by 0.1 eV, or by 0.3 for an early metal's d and 0.7 for a metal's p."}, "notes": ["Our DFT code projects the states on free atoms' orbitals, made orthogonal by Löwdin's method, and our own script averages over energy, so counts and shares are approximate.", "A shell's centre is the mean energy of the middle 80% of its filled states, over all its element's atoms, and its marks are the means around their 10% and 90% points. Its count includes its share of the bonds, so a formally empty shell has one too.", "What a shell has below the lowest energy that is counted, as in the 2s bands of N, O and F, is left out, so its count can be short.", "Energies are from the valence-band top, and states are counted down to −12 eV. A shell may have gaps between its marks, so its centre is a mean and needn't be a level. Weight in a distant band can pull a mark far out, and the centre too.", "In reality the 5f states of U are much changed by spin–orbit coupling and by correlation, which are left out, so their figures are only a rough guide.", "The shares of the highest filled and the lowest empty state are means over any states that are degenerate with them. Those within 0.3 eV can differ, since a flatter band nearby can outweigh that state.", "The rest of the states lies in shells that aren't named, such as most elements' outer s, or in no orbital, as between the atoms. Most metals' empty p shells aren't projected on, so their neighbours' counts and shares take in part of that weight.", "The d shell of U is wide enough to take in part of the neighbours' states, so its weight in the filled states can be too high.", "The remaining notes are on the crystal's structure and ground state.", "Where empty 5f levels set the gap, that in r²SCAN can be far narrower than a hybrid functional's, and we haven't tested it against measurement.", "With spin–orbit coupling a gap in r²SCAN is usually too narrow, so it needn't be nearer the real one than the gap without."], "structure": {"cell": {"a": 13.895, "b": 5.666, "c": 5.153, "beta": 110.18}, "sites": [["Mg", "4e", 0.25, 0.25, 0], ["U", "2a", 0, 0, 0], ["P", "4i", 0.3666, 0, 0.6125], ["O", "4i", 0.1237, 0, 0.9267], ["O", "4i", 0.2901, 0, 0.7679], ["O", "4i", 0.3123, 0, 0.2996], ["O", "8j", 0.0648, 0.2792, 0.3047]], "relaxed_in": "r²SCAN", "starting_structure": "a guess, made by putting other elements into another crystal's structure, and relaxing or resizing it with learned potentials"}, "values": {"filled_shells": {"U 6d": {"electrons_per_atom": 1.7, "centre_eV": -3.69, "lower_mark_eV": -6.5, "upper_mark_eV": -1.8}, "U 5f": {"electrons_per_atom": 2.5, "centre_eV": -2.06, "lower_mark_eV": -4.2, "upper_mark_eV": -0.7}, "P 3p": {"electrons_per_atom": 1.0, "centre_eV": -4.93, "lower_mark_eV": -5.9, "upper_mark_eV": -2.4}, "O 2p": {"electrons_per_atom": 4.9, "centre_eV": -2.61, "lower_mark_eV": -5.8, "upper_mark_eV": -0.5}}, "shares_within_0.3_eV_of_the_valence_band_top_percent": {"O 2p": 92, "U 5f": 4, "the rest": 3}, "shares_within_0.3_eV_of_the_conduction_band_bottom_percent": {"U 5f": 98, "O 2p": 1, "the rest": 1}, "shares_of_the_highest_filled_state_percent": {"O 2p": 93, "U 5f": 4, "the rest": 3}, "shares_of_the_lowest_empty_state_percent": {"U 5f": 99}}, "ground_state": {"method": "r²SCAN", "program": "our DFT code", "energy_above_hull_meV_per_atom": 0, "magnetic_order": "none"}, "run_times": {"this_property": ["Our DFT code, r²SCAN single point with density of states (15 atoms, 5×5×5 k-mesh, 1,452-point k-mesh for the density of states): 21 s on 16 vCPUs (AMD EPYC)."]}}